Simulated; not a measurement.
{"material": "I-42d AgGaS₂(101) on F-43m TiPtGe(100)", "family": "junctions of semiconductors and insulators", "design": {"substrate": "TiPtGe", "film": "AgGaS2", "fit": 1}, "method": "One abrupt interface between two stoichiometric slabs in vacuum, at 0 K, with the film strained to the substrate. Indices are on the axes of each space group's standard setting. Each crystal was relaxed beforehand in r²SCAN+rVV10 in VASP. The learned potential PET-MAD ranked its faces and endings, and with D3 chose the arrangement, and but for magnetic metals and some other magnets set the film's thinning and inner displacements and each slab's far face, which DFT holds as they are. r²SCAN+rVV10 in our DFT code (PAW, 480 eV, dipole correction) relaxed up to 6 Å on each side of the interface, and the same atoms of each slab alone, for up to three pairs of endings. The values are those of the pair with the highest work of separation less the cost of its two cuts, which is the potential's less what the bare slabs gain in DFT. Band edges are those of the unstrained bulk crystals in HSE06, plus any spin–orbit shift from r²SCAN in VASP, lined up by the atoms' potentials in each slab's middle, and followed to the interface along any field there.", "check_against_measurements": {"summary": "The valence offsets were compared with published measurements on 103 pairs, whatever face was measured, and the conduction offsets on 40, many of them derived from measured gaps. They were 0.91 and 0.93 eV off (root mean square). Half of the valence offsets were within 0.38 eV, but 19 missed by over 1 eV, and the worst by 3.9 eV. Sorted afterwards, those with a face that is said to be made neutral by a partly filled plane, or with a warning of a field, did no better than predicting no change, and those with a gap of over 6 eV were about 1.2 eV off. The work and the dipole are unchecked. About a fifth of the library was added after this comparison: most of its magnets, ordered alloys and semimetals, every crystal of over 24 atoms, and those with Pr, Nd or a noble gas.", "properties": {"valence offset": {"bar": "missed, with a mean error in a change of 0.92 eV, against a bar of 0.35 and 1.76 for predicting no change", "least_change_taken_as_resolved": "0.95 eV"}, "conduction offset": {"bar": "missed, with a mean error in a change of 0.70 eV, against a bar of 0.35 and 1.42 for predicting no change", "least_change_taken_as_resolved": "0.95 eV"}}}, "known_limit": "Our DFT code often warns that a k-mesh, which is shifted off Γ, lacks the crystal's symmetry. For 107 bulk crystals with that warning, the HSE06 gaps were within 0.1 eV of VASP's. Its effect on the slabs is untested.", "warnings": ["Nothing tests how far the two crystals would react in time, or whether this interface could be grown. Other faces, endings or oxygen contents can give very different values."], "caution": "Some of these results are doubtful; see the notes after them.", "substrate": {"formula": "TiPtGe", "space_group": "F-43m", "lattice_lengths_A": [5.937, 5.937, 5.937], "face": "(100)", "cells_in_the_ending": 2, "outer_planes_before_relaxing": "Pt, Ti₂Ge₂ at 1.5 Å, Pt₂ at 3.0 Å", "on_the_relaxed_bare_face": "each element's outermost atom lies at a depth of 0.0 Å for Pt, 1.0 Å for Ge and 1.1 Å for Ti", "hse06_gap_eV": 1.5, "r2scan_rvv10_gap_without_spin_orbit_coupling_eV": 1.1, "spin_orbit_coupling_included": true, "bare_ionisation_energy_eV": 4.89, "bare_electron_affinity_eV": 3.38}, "film": {"formula": "AgGaS2", "space_group": "I-42d", "lattice_lengths_A": [5.735, 5.735, 10.313], "face": "(101)", "cells_in_the_ending": 1, "outer_planes_before_relaxing": "S, Ga at 0.4 Å, S at 1.1 Å, Ga at 1.7 Å", "on_the_relaxed_bare_face": "each element's outermost atom lies at a depth of 0.0 Å for S, 1.0 Å for Ga and 2.7 Å for Ag", "note": "The lattice lengths are the unstrained crystal's, and the bare levels the strained film's.", "hse06_gap_eV": 2.27, "r2scan_rvv10_gap_without_spin_orbit_coupling_eV": 1.56, "spin_orbit_coupling_included": true, "bare_ionisation_energy_eV": 6.6, "bare_electron_affinity_eV": 4.33}, "fit": "2 cells of AgGaS₂(101) on 4 of TiPtGe(100), with [010] along [001], in 70.5 Å² and 176 atoms; the film is strained by +3.5% and +0.6% in the plane and −2.5% along its normal", "values": {"valence_offset_eV": -0.97, "conduction_offset_eV": -0.21, "work_of_separation_J_per_m2": 1.64, "shortest_distance_across_A": 2.31, "interface_dipole_eV": 0.75, "alignment": "staggered (type II), with the lower conduction edge in AgGaS₂ and the higher valence edge in TiPtGe"}, "standard_errors": {}, "definitions": {"valence_offset_eV": "The film's valence edge less the substrate's.", "conduction_offset_eV": "The film's conduction edge less the substrate's.", "work_of_separation_J_per_m2": "The energy to part the interface into two relaxed slabs, with the film still strained.", "shortest_distance_across_A": "The shortest distance between an atom of the substrate and one of the film.", "interface_dipole_eV": "How far joining raises the film's levels against the substrate's, from where a common vacuum level puts them."}, "search": ["the learned potential PET-MAD, with D3's dispersion, relaxed 32 placings of 2 pairs of endings, and has a work of separation of 1.68 J/m² for this one", "TiPtGe(100) is made neutral by a partly filled outer plane, and ends, before relaxing and in 2 cells of its face, in Pt, Ti₂Ge₂ at 1.5 Å, Pt₂ at 3.0 Å", "AgGaS₂ ends, before relaxing and in one cell of its face, in S, Ga at 0.4 Å, S at 1.1 Å, Ga at 1.7 Å"], "other_endings": ["in the same DFT with AgGaS₂ ending in Ag, S at 0.6 Å, Ag at 1.3 Å, S at 2.1 Å, which ranks 0.15 J/m² behind: valence offset −0.97 eV, conduction offset −0.21 eV, dipole +0.41 eV and work of separation 1.49 J/m², with a bare ionisation energy of 6.27 eV for AgGaS₂ and S–Pt nearest across (its joined cell's furthest atom, of Ag, moved 1.21 Å; less sure, for next to no gap in the joined cell, states deep in a bare slab's gap and a rearranged joined cell)"], "bonding": "shortest distance across 2.31 Å (S–Ge, the film's atom first); contacts within 1.17 times their covalent radii and 0.7 Å of both atoms' shortest: S–Ge 1.4 per nm² at 2.31 Å, S–Ti 5.7 per nm² at 2.40–2.94 Å, S–Pt 4.3 per nm² at 2.44–2.63 Å, Ga–Pt 4.3 per nm² at 2.50–2.60 Å, Ga–Ge 1.4 per nm² at 2.55 Å, Ga–Ti 1.4 per nm² at 2.74 Å", "structure": {"cell_A": [[4.198, 4.198, 0.0], [-8.396, 8.396, 0.0], [0.0, 0.0, 60.48]], "symbols": "Pt Ti Ge Ti Ge Pt Pt Ti Ge Ti Ge Pt Pt Ti Ge Ti Ge Pt Pt Ti Ge Ti Ge Pt Pt Ti Ge Ti Ge Pt Pt Ti Ge Ti Ge Pt Pt Ti Ge Ti Ge Pt Pt Ti Ge Ti Ge Pt Pt Ti Ge Ti Ge Pt Pt Ti Ge Ti Ge Pt Pt Ti Ge Ti Ge Pt Pt Ti Ge Ti Ge Pt Pt Ti Ge Ti Ge Pt Pt Ti Ge Ti Ge Pt Pt Ti Ge Ti Ge Pt Pt Ti Ge Ti Ge Pt Ag S Ag S Ga S Ga S Ag S Ag S Ga S Ga S Ag S Ag S Ga S Ga S Ag S Ag S Ga S Ga S Ag S Ag S Ga S Ga S Ag S Ag S Ga S Ga S Ag S Ag S Ga S Ga S Ag S Ag S Ga S Ga S Ag S Ag S Ga S Ga S Ag S Ag S Ga S Ga S", "substrate_atoms": 96, "positions_from_the_learned_potential_A": [[-0.01, 6.29, 6.68], [-2.3, 6.3, 7.77], [-0.0, 4.06, 7.68], [-1.91, 2.1, 7.78], [-4.2, 4.32, 7.68], [-2.1, 4.2, 9.25], [2.1, 4.19, 9.24], [-0.0, 0.01, 10.69], [2.1, 6.29, 10.72], [0.0, 4.19, 10.69], [-2.1, 6.29, 10.72], [0.0, 6.3, 12.18], [0.0, 2.1, 12.18], [-2.1, 6.3, 13.66], [0.0, 4.2, 13.66], [-2.1, 2.1, 13.66], [0.0, 0.0, 13.66], [-2.1, 4.2, 15.15], [2.1, 4.2, 15.15], [-8.4, 8.4, 16.63], [-2.1, 2.1, 16.63], [0.0, 4.2, 16.63], [-2.1, 6.3, 16.63], [-0.0, 6.3, 18.11], [-0.0, 2.1, 18.11], [-6.3, 10.5, 19.6], [0.0, 4.2, 19.6], [-2.1, 2.1, 19.6], [0.0, 0.0, 19.6], [-2.1, 4.2, 21.08], [2.1, 4.2, 21.08], [-8.4, 8.4, 22.57], [-2.1, 2.1, 22.57], [0.0, 4.2, 22.57], [-2.1, 6.3, 22.57], [0.0, 6.3, 24.05], [0.0, 2.1, 24.05], [-6.28, 10.48, 25.51], [0.01, 4.2, 25.51], [2.1, 6.29, 25.51], [-8.38, 8.4, 25.53], [-2.11, 4.21, 26.94], [2.11, 4.15, 26.99], [-4.28, 12.47, 28.58], [1.98, 6.26, 28.39], [-0.08, 4.42, 28.47], [1.75, 2.13, 28.4], [-0.16, 2.03, 29.88], [-4.2, 10.48, 6.68], [1.9, 2.1, 7.77], [-4.2, 8.26, 7.68], [-6.11, 6.3, 7.78], [-0.0, 0.12, 7.68], [-6.3, 8.39, 9.25], [-2.1, 8.39, 9.24], [-4.2, 4.2, 10.69], [-2.1, 10.49, 10.72], [-4.2, 8.39, 10.69], [-6.3, 10.49, 10.72], [-4.2, 10.5, 12.18], [-4.2, 6.3, 12.18], [-6.3, 10.5, 13.66], [-4.2, 8.4, 13.66], [-6.3, 6.3, 13.66], [-4.2, 4.2, 13.66], [-6.3, 8.4, 15.15], [-2.1, 8.4, 15.15], [-4.2, 4.2, 16.63], [-6.3, 6.3, 16.63], [-4.2, 8.4, 16.63], [-6.3, 10.5, 16.63], [-4.2, 10.5, 18.11], [-4.2, 6.3, 18.11], [-2.1, 6.3, 19.6], [-4.2, 8.4, 19.6], [-2.1, 10.5, 19.6], [-4.2, 4.2, 19.6], [-6.3, 8.4, 21.08], [-2.1, 8.4, 21.08], [-4.2, 4.2, 22.57], [-6.3, 6.3, 22.57], [-4.2, 8.4, 22.57], [-6.3, 10.5, 22.57], [-4.2, 10.5, 24.05], [-4.2, 6.3, 24.05], [-2.1, 6.32, 25.53], [-4.2, 8.4, 25.54], [-6.3, 6.31, 25.52], [-0.01, 8.4, 25.5], [-6.29, 8.44, 27.08], [-2.1, 8.41, 27.01], [0.06, 8.1, 28.5], [-6.03, 6.31, 28.36], [-4.14, 8.63, 28.62], [-1.99, 6.28, 28.49], [-4.11, 6.45, 29.88], [3.16, 3.26, 53.35], [0.88, 2.92, 53.8], [-5.17, 7.18, 52.52], [-7.53, 8.04, 52.1], [0.62, 1.95, 51.81], [-3.67, 8.62, 51.15], [-4.14, 10.77, 50.49], [2.02, 2.52, 50.04], [-4.61, 7.05, 49.35], [-7.08, 7.09, 48.66], [-7.18, 9.56, 48.01], [-3.3, 7.83, 47.28], [-3.46, 10.08, 46.82], [-5.63, 10.53, 46.22], [2.32, 4.3, 45.63], [-6.22, 6.56, 45.17], [-6.6, 8.97, 44.43], [-0.67, 0.68, 43.78], [-2.87, 9.44, 43.13], [-5.28, 9.82, 42.39], [2.95, 3.67, 41.93], [-5.51, 6.21, 41.34], [-5.96, 8.38, 40.74], [-8.2, 8.54, 40.28], [-2.28, 8.86, 39.55], [-4.75, 8.96, 38.89], [-4.85, 11.43, 38.24], [-5.17, 5.5, 37.51], [-5.33, 7.75, 37.05], [-7.49, 8.2, 36.45], [0.46, 1.97, 35.86], [-3.88, 8.4, 35.38], [-4.24, 10.82, 34.67], [1.7, 2.4, 33.94], [-4.69, 7.32, 33.2], [-7.16, 7.52, 32.61], [0.85, 1.34, 32.07], [-3.01, 8.21, 31.42], [-2.29, 10.45, 30.85], [-4.91, 10.57, 29.94], [-3.14, 5.36, 53.35], [-1.21, 9.22, 53.8], [1.13, 5.08, 52.52], [-1.23, 5.94, 52.1], [-1.48, 8.25, 51.81], [-1.57, 2.32, 51.15], [-2.04, 4.47, 50.49], [-4.28, 4.62, 50.04], [1.68, 4.95, 49.35], [-0.78, 4.99, 48.66], [-0.89, 7.46, 48.01], [-1.2, 1.54, 47.28], [-1.36, 3.78, 46.82], [-3.53, 4.23, 46.22], [-3.97, 6.4, 45.63], [0.08, 4.46, 45.17], [-0.3, 6.88, 44.43], [-2.77, 6.97, 43.78], [-0.77, 3.15, 43.13], [-3.18, 3.52, 42.39], [-3.34, 5.77, 41.93], [0.79, 4.11, 41.34], [0.34, 6.28, 40.74], [-1.91, 6.44, 40.28], [-0.18, 2.56, 39.55], [-2.65, 2.66, 38.89], [-2.75, 5.13, 38.24], [1.13, 3.4, 37.51], [0.97, 5.65, 37.05], [-1.2, 6.1, 36.45], [-1.64, 8.26, 35.86], [-1.79, 2.11, 35.4], [-2.36, 4.49, 34.86], [-4.71, 4.78, 34.02], [1.35, 4.8, 33.61], [-0.95, 5.43, 32.87], [-0.98, 7.59, 32.3], [-1.4, 1.87, 31.95], [-1.19, 4.18, 30.96], [-3.61, 4.19, 30.81]], "relaxed_positions_A": [[-0.01, 6.29, 6.68], [-2.3, 6.3, 7.77], [-0.0, 4.06, 7.68], [-1.91, 2.1, 7.78], [-4.2, 4.32, 7.68], [-2.1, 4.2, 9.25], [2.1, 4.19, 9.24], [-0.0, 0.01, 10.69], [2.1, 6.29, 10.72], [0.0, 4.19, 10.69], [-2.1, 6.29, 10.72], [0.0, 6.3, 12.18], [0.0, 2.1, 12.18], [-2.1, 6.3, 13.66], [0.0, 4.2, 13.66], [-2.1, 2.1, 13.66], [0.0, 0.0, 13.66], [-2.1, 4.2, 15.15], [2.1, 4.2, 15.15], [-8.4, 8.4, 16.63], [-2.1, 2.1, 16.63], [0.0, 4.2, 16.63], [-2.1, 6.3, 16.63], [0.0, 6.3, 18.11], [0.0, 2.1, 18.11], [-6.3, 10.5, 19.6], [0.0, 4.2, 19.6], [-2.1, 2.1, 19.6], [0.0, 0.0, 19.6], [-2.1, 4.2, 21.08], [2.1, 4.2, 21.08], [-8.4, 8.4, 22.57], [-2.1, 2.1, 22.57], [0.0, 4.2, 22.57], [-2.1, 6.3, 22.57], [0.0, 6.3, 24.05], [0.0, 2.1, 24.05], [-6.28, 10.48, 25.52], [0.0, 4.2, 25.53], [2.1, 6.28, 25.51], [-8.38, 8.39, 25.57], [-2.12, 4.21, 26.95], [2.1, 4.15, 27.01], [-4.27, 12.42, 28.63], [1.94, 6.27, 28.41], [-0.11, 4.41, 28.51], [1.69, 2.11, 28.41], [-0.22, 2.0, 29.9], [-4.2, 10.48, 6.68], [1.9, 2.1, 7.77], [-4.2, 8.26, 7.68], [-6.11, 6.3, 7.78], [-0.0, 0.12, 7.68], [-6.3, 8.39, 9.25], [-2.1, 8.39, 9.24], [-4.2, 4.2, 10.69], [-2.1, 10.49, 10.72], [-4.2, 8.39, 10.69], [-6.3, 10.49, 10.72], [-4.2, 10.5, 12.18], [-4.2, 6.3, 12.18], [-6.3, 10.5, 13.66], [-4.2, 8.4, 13.66], [-6.3, 6.3, 13.66], [-4.2, 4.2, 13.66], [-6.3, 8.4, 15.15], [-2.1, 8.4, 15.15], [-4.2, 4.2, 16.63], [-6.3, 6.3, 16.63], [-4.2, 8.4, 16.63], [-6.3, 10.5, 16.63], [-4.2, 10.5, 18.11], [-4.2, 6.3, 18.11], [-2.1, 6.3, 19.6], [-4.2, 8.4, 19.6], [-2.1, 10.5, 19.6], [-4.2, 4.2, 19.6], [-6.3, 8.4, 21.08], [-2.1, 8.4, 21.08], [-4.2, 4.2, 22.57], [-6.3, 6.3, 22.57], [-4.2, 8.4, 22.57], [-6.3, 10.5, 22.57], [-4.2, 10.5, 24.05], [-4.2, 6.3, 24.05], [-2.1, 6.32, 25.52], [-4.19, 8.4, 25.57], [-6.28, 6.32, 25.53], [-0.01, 8.4, 25.52], [-6.26, 8.44, 27.07], [-2.08, 8.4, 27.01], [0.04, 8.17, 28.51], [-6.18, 6.31, 28.38], [-4.11, 8.66, 28.69], [-2.04, 6.3, 28.49], [-4.17, 6.39, 29.87], [3.11, 3.24, 53.4], [0.83, 2.9, 53.84], [-5.22, 7.16, 52.56], [-7.58, 8.02, 52.14], [0.57, 1.93, 51.85], [-3.72, 8.6, 51.19], [-4.19, 10.75, 50.54], [1.96, 2.5, 50.09], [-4.67, 7.03, 49.39], [-7.13, 7.07, 48.71], [-7.24, 9.54, 48.06], [-3.35, 7.81, 47.32], [-3.51, 10.06, 46.86], [-5.68, 10.51, 46.27], [2.27, 4.28, 45.67], [-6.27, 6.54, 45.21], [-6.65, 8.96, 44.48], [-0.72, 0.66, 43.82], [-2.92, 9.42, 43.17], [-5.34, 9.8, 42.44], [2.9, 3.65, 41.97], [-5.56, 6.19, 41.38], [-6.01, 8.36, 40.79], [-8.26, 8.52, 40.33], [-2.33, 8.84, 39.59], [-4.8, 8.94, 38.94], [-4.91, 11.41, 38.29], [-5.22, 5.48, 37.55], [-5.38, 7.73, 37.09], [-7.55, 8.18, 36.5], [0.4, 1.95, 35.9], [-3.93, 8.41, 35.46], [-4.31, 10.82, 34.67], [1.61, 2.37, 33.98], [-4.7, 7.42, 33.28], [-7.16, 7.5, 32.67], [0.76, 1.28, 32.09], [-3.08, 8.22, 31.41], [-2.25, 10.43, 30.92], [-5.03, 10.6, 29.99], [-3.19, 5.34, 53.4], [-1.27, 9.2, 53.84], [1.08, 5.06, 52.56], [-1.28, 5.92, 52.14], [-1.53, 8.23, 51.85], [-1.62, 2.3, 51.19], [-2.09, 4.45, 50.54], [-4.33, 4.6, 50.09], [1.63, 4.94, 49.39], [-0.84, 4.97, 48.71], [-0.94, 7.44, 48.06], [-1.25, 1.52, 47.32], [-1.41, 3.76, 46.86], [-3.58, 4.21, 46.27], [-4.03, 6.38, 45.67], [0.02, 4.44, 45.21], [-0.35, 6.86, 44.48], [-2.82, 6.95, 43.82], [-0.82, 3.13, 43.17], [-3.24, 3.5, 42.44], [-3.4, 5.75, 41.97], [0.73, 4.09, 41.38], [0.29, 6.26, 40.79], [-1.96, 6.42, 40.33], [-0.24, 2.54, 39.59], [-2.7, 2.64, 38.94], [-2.81, 5.11, 38.29], [1.08, 3.38, 37.55], [0.92, 5.63, 37.09], [-1.25, 6.08, 36.5], [-1.7, 8.24, 35.9], [-1.85, 2.09, 35.45], [-2.46, 4.47, 34.89], [-4.81, 4.78, 34.05], [1.27, 4.78, 33.64], [-1.04, 5.43, 32.92], [-1.04, 7.58, 32.3], [-1.48, 1.84, 31.98], [-1.18, 4.15, 31.02], [-3.63, 4.17, 30.84]], "largest_force_eV_per_A": 0.029}, "notes_on_the_results": {"warnings": ["Alone, the slab of TiPtGe has states deep in its gap, as a face that isn't fully reconstructed does. Its bare levels, the dipole and the work may therefore be far from a real surface's, and so may the line-up where the crystals hardly bond.", "The joined cell has next to no gap in r²SCAN, so the offsets depend on how the states there are filled.", "The joined cell has rearranged, moving an atom of Ga in AgGaS₂ by 1.4 Å, and another search could end elsewhere.", "The crystals have begun to react or mix, and the values include that. These atoms have lost at least half of their shortest bonds to their own crystal, and are bonded to the other: 1 S of AgGaS₂ (from Ga to Ge)."]}, "run_times": ["structure search with the learned potential PET-MAD and D3 (176 atoms): 318 s on 16 vCPUs (AMD EPYC).", "r²SCAN+rVV10 potentials and edges of a bulk crystal in our DFT code, 2 runs (3 to 8 atoms): 5 to 6 s each on 16 vCPUs (AMD EPYC).", "HSE06 band edges of a bulk crystal in our DFT code, 2 runs (3 to 8 atoms): 8 to 11 s each on 16 vCPUs (AMD EPYC).", "r²SCAN+rVV10 relaxation of a slab in our DFT code, 5 runs (80 to 176 atoms): 61 to 1,752 s each on 16 vCPUs (AMD EPYC).", "r²SCAN+rVV10 single point of a slab in our DFT code, 5 runs (80 to 176 atoms): 44 to 585 s each on 16 vCPUs (AMD EPYC, Intel Xeon)."]}